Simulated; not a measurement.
{"series": "Adsorption of the hydrides of C, N, O and F on chlorinated monoclinic HfO₂(-111), with 2.3 terminal Cl and 6.9 bridging Cl per nm², beyond DFT", "what_changes": "the element", "about": "These values are gathered from the members' own records, and the series may have further members that aren't given here. A pair of members is compared in the methods that have both. The methods disagree on it if two put it in opposite orders, each by more than any stated margin, and it's otherwise too close to tell if one is within that margin. Signs are counted likewise. A percentage is null where the mean size is within the margin. Agreement between methods doesn't show that they're right.", "quantities": [{"quantity": "adsorption energy, in eV", "methods_and_checks": ["Plane-wave PAW DFT, with one adsorbate in a periodic slab's cell. A learned potential proposed the poses, r²SCAN+rVV10 relaxed the best, and the other functionals took its lowest structure, which they relaxed again on metals and left as it was elsewhere, so another form may be lower in them. Each value is for the lowest structure found in which the adsorbate stays whole, counted from the clean slab and the free adsorbate, and is negative for binding. A member that reacted in every start, or in effect in its lowest structure, is missing. Reactions weren't searched for and no barrier was calculated, so a member with no remark on a lower product may be only metastable too. Members can also differ in their cell, as each one's coverage shows, and unlike surfaces in their slab's thickness and in how fully they're ended. The methods beyond DFT are single points on r²SCAN+rVV10's structures. The RPA takes the whole slab and PBEsol's orbitals, and rSE adds renormalised single excitations. A CCSD(T)-corrected value is RPA+rSE's on the slab, or failing that r²SCAN+rVV10's, plus CCSD(T)'s difference from it on a capped cluster."], "members": [{"member": "NH3", "note": "0.8 per nm²; N bonded to the surface's Hf at 2.47 Å; in r²SCAN+rVV10 its class is unchecked against measurements; in RPA+rSE its class is unchecked against measurements", "RPA+rSE": -0.73, "RPA": -0.63, "r²SCAN+rVV10": -0.67, "rev-vdW-DF2": -0.58, "RPBE-D3": -0.5, "HSE06-D3": -0.67, "ωB97M-V": -0.68}, {"member": "H2O", "note": "0.8 per nm²; O bonded to the surface's Hf at 2.54 Å, hydrogen-bonded; in r²SCAN+rVV10 its class is unchecked against measurements; in RPA+rSE its class is unchecked against measurements", "RPA+rSE": -0.44, "RPA": -0.29, "r²SCAN+rVV10": -0.39, "rev-vdW-DF2": -0.3, "RPBE-D3": -0.15, "HSE06-D3": -0.33, "ωB97M-V": -0.38}, {"member": "HF", "note": "0.8 per nm²; hydrogen-bonded; the search also met a lower product of a reaction, at -0.87 eV in r²SCAN+rVV10; in r²SCAN+rVV10 its class is unchecked against measurements; in RPA+rSE its class is unchecked against measurements", "RPA+rSE": -0.36, "RPA": -0.25, "r²SCAN+rVV10": -0.38, "rev-vdW-DF2": -0.32, "RPBE-D3": -0.27, "HSE06-D3": -0.33, "ωB97M-V": -0.34}], "agreement": {"margin": 0.05, "all methods": {"on_each_member's_sign": {"agree": 3, "disagree": 0}, "on_each_pair's_order": {"agree": 2, "disagree": 1}}, "RPA against RPA+rSE": {"on_each_member's_sign": {"agree": 3, "disagree": 0}, "on_each_pair's_order": {"agree": 2, "disagree": 0, "too_close_to_tell": 1}, "mean_difference": 0.12, "mean_absolute_difference_as_percent_of_the_mean_size": 23.5, "mean_absolute_difference_in_changes_between_members_as_percent_of_their_mean_size": 13.5}, "r²SCAN+rVV10 against RPA+rSE": {"on_each_member's_sign": {"agree": 3, "disagree": 0}, "on_each_pair's_order": {"agree": 2, "disagree": 0, "too_close_to_tell": 1}, "mean_difference": 0.03, "mean_absolute_difference_as_percent_of_the_mean_size": 8.5, "mean_absolute_difference_in_changes_between_members_as_percent_of_their_mean_size": 21.6}, "rev-vdW-DF2 against RPA+rSE": {"on_each_member's_sign": {"agree": 3, "disagree": 0}, "on_each_pair's_order": {"agree": 2, "disagree": 0, "too_close_to_tell": 1}, "mean_difference": 0.11, "mean_absolute_difference_as_percent_of_the_mean_size": 21.6, "mean_absolute_difference_in_changes_between_members_as_percent_of_their_mean_size": 29.7}, "RPBE-D3 against RPA+rSE": {"on_each_member's_sign": {"agree": 3, "disagree": 0}, "on_each_pair's_order": {"agree": 2, "disagree": 1}, "mean_difference": 0.203, "mean_absolute_difference_as_percent_of_the_mean_size": 39.9, "mean_absolute_difference_in_changes_between_members_as_percent_of_their_mean_size": 54.1}, "HSE06-D3 against RPA+rSE": {"on_each_member's_sign": {"agree": 3, "disagree": 0}, "on_each_pair's_order": {"agree": 2, "disagree": 0, "too_close_to_tell": 1}, "mean_difference": 0.0667, "mean_absolute_difference_as_percent_of_the_mean_size": 13.1, "mean_absolute_difference_in_changes_between_members_as_percent_of_their_mean_size": 21.6}, "ωB97M-V against RPA+rSE": {"on_each_member's_sign": {"agree": 3, "disagree": 0}, "on_each_pair's_order": {"agree": 2, "disagree": 0, "too_close_to_tell": 1}, "mean_difference": 0.0433, "mean_absolute_difference_as_percent_of_the_mean_size": 8.5, "mean_absolute_difference_in_changes_between_members_as_percent_of_their_mean_size": 10.8}}}]}